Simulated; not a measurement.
{"material": "I4/mcm W₂B(001) on Cmc2₁ Rb₂Se₃(010)", "family": "metals on semiconductors and insulators", "design": {"substrate": "Rb2Se3", "film": "W2B", "fit": 1}, "method": "One abrupt interface between two stoichiometric slabs in vacuum, at 0 K, with the film strained to the substrate. Indices are on the axes of each space group's standard setting. Each crystal was relaxed beforehand in r²SCAN+rVV10 in VASP. The learned potential PET-MAD ranked its faces and endings, and with D3 chose the arrangement, and but for magnetic metals and some other magnets set the film's thinning and inner displacements and each slab's far face, which DFT holds as they are. r²SCAN+rVV10 in our DFT code (PAW, 480 eV, dipole correction) relaxed up to 6 Å on each side of the interface, and the same atoms of each slab alone, for up to three pairs of endings. The values are those of the pair with the highest work of separation less the cost of its two cuts, which is the potential's less what the bare slabs gain in DFT. Band edges are those of the unstrained bulk crystals in HSE06, plus any spin–orbit shift from r²SCAN in VASP, lined up by the atoms' potentials in each slab's middle, and followed to the interface along any field there.", "check_against_measurements": {"summary": "The barriers were compared with published measurements on 249 pairs, whatever face was measured and with a pair's two barriers related by its measured gap, and were 0.45 eV off for electrons and 0.53 for holes (root mean square), with the largest misses on wide gaps. Their differences between two substrates under one metal beat predicting none, though for electrons only narrowly without the gaps of over 5 eV, but those between two metals on one substrate didn't: they were 0.44 eV off against 0.38, though 70% of those measured at 0.2 eV or more had the right sign. The works were compared with those of 62 pairs, mostly from liquid drops on ceramics or glass and then raised by 28% (the median by which the solid metals' calculated surface energies exceed their liquids' measured surface tensions), and were 0.76 J/m² too high on average, most of all on nitrides, SiC and diamond, and their differences were worse than predicting none (1.04 against 0.54 J/m²). The dipole is unchecked. Where two metals' barriers were calculated to differ by 0.65 eV or more, the measured difference was typically a third of that, so a ranking of metals is the calculation's, and may not hold in real contacts. The 25 electron barriers that were calculated at 0.6 eV or less, with 1.5 eV or more for holes, were 0.5 eV too low on average. About a fifth of the library was added after this comparison: most of its magnets, ordered alloys and semimetals, every crystal of over 24 atoms, and those with Pr, Nd or a noble gas. Eleven electron barriers with those metals, seven of them Cr's, were then 0.77 eV off, or 0.43 without Cr on BN, which was 2.2 eV too low. Three more were stopped unfinished.", "properties": {"electron barrier": {"bar": "missed, with an error in a change of substrate of 0.63 eV, against a bar of 0.40 and 1.31 for predicting no change", "least_change_taken_as_resolved": "0.65 eV"}, "hole barrier": {"bar": "missed, with an error in a change of substrate of 0.80 eV, against a bar of 0.40 and 1.71 for predicting no change", "least_change_taken_as_resolved": "0.8 eV"}}, "failed": {"a barrier's change between two metals on one substrate": "an error of 0.44 eV, against a bar of 0.40 and 0.38 for predicting no change", "work of separation": "an error in a change of 1.04 J/m², against a bar of 0.45 and 0.54 for predicting no change"}}, "known_limit": "Against measurements of liquid metals on crystals with a gap, this method's works of separation did worse than predicting no change. They are those of ideal, clean faces, and can be many times the measured ones, above all on diamond, SiC and nitrides.", "warnings": ["Nothing tests how far the two crystals would react in time, or whether this interface could be grown. Other faces, endings or oxygen contents can give very different values."], "caution": "Some of these results are doubtful; see the notes after them.", "substrate": {"formula": "Rb2Se3", "space_group": "Cmc2_1", "lattice_lengths_A": [7.808, 10.818, 7.88], "face": "(010)", "cells_in_the_ending": 1, "outer_planes_before_relaxing": "Rb₂, Se₂ at 0.9 Å, Se at 1.5 Å, Se at 2.3 Å", "on_the_relaxed_bare_face": "each element's outermost atom lies at a depth of 0.0 Å for Rb and 0.7 Å for Se", "hse06_gap_eV": 1.54, "r2scan_rvv10_gap_without_spin_orbit_coupling_eV": 0.94, "spin_orbit_coupling_included": true, "bare_ionisation_energy_eV": 3.6, "bare_electron_affinity_eV": 2.06}, "film": {"formula": "W2B", "space_group": "I4/mcm", "lattice_lengths_A": [5.542, 5.542, 4.753], "face": "(001)", "cells_in_the_ending": 1, "outer_planes_before_relaxing": "W₄, B₂ at 1.2 Å, W₄ at 2.4 Å", "on_the_relaxed_bare_face": "each element's outermost atom lies at a depth of 0.0 Å for W and 0.8 Å for B", "note": "The lattice lengths are the unstrained crystal's, and the bare levels the strained film's.", "bare_work_function_eV": 5.14}, "fit": "2 cells of W₂B(001) on 1 of Rb₂Se₃(010), with [110] along [100], in 61.5 Å² and 110 atoms; the film is strained by +0.5% and −0.4% in the plane and +0.2% along its normal", "values": {"electron_barrier_eV": 0.66, "hole_barrier_eV": 0.88, "work_of_separation_J_per_m2": 1.6, "shortest_distance_across_A": 2.51, "interface_dipole_eV": 2.42}, "standard_errors": {}, "definitions": {"electron_barrier_eV": "The substrate's conduction edge less the Fermi level.", "hole_barrier_eV": "The Fermi level less the substrate's valence edge.", "work_of_separation_J_per_m2": "The energy to part the interface into two relaxed slabs, with the film still strained.", "shortest_distance_across_A": "The shortest distance between an atom of the substrate and one of the film.", "interface_dipole_eV": "How far joining raises the film's levels against the substrate's, from where a common vacuum level puts them."}, "search": ["the learned potential PET-MAD, with D3's dispersion, relaxed 30 placings of 3 pairs of endings, and has a work of separation of 1.73 J/m² for this one", "Rb₂Se₃ ends, before relaxing and in one cell of its face, in Rb₂, Se₂ at 0.9 Å, Se at 1.5 Å, Se at 2.3 Å", "W₂B ends, before relaxing and in one cell of its face, in W₄, B₂ at 1.2 Å, W₄ at 2.4 Å"], "other_endings": ["in the same DFT with W₂B ending in B, W₄ at 1.2 Å, B₂ at 2.4 Å (the cut goes through a plane of B₂, and leaves it partly filled, with B), which ranks 0.35 J/m² behind: electron barrier 0.34 eV, hole barrier 1.20 eV, dipole +2.74 eV and work of separation 1.34 J/m², with a bare work function of 5.14 eV for W₂B and W–Se nearest across (its joined cell's furthest atom, of Se, moved 2.25 Å; less sure, for a rearranged joined cell and the start of a reaction or of mixing)", "in the same DFT with W₂B ending in B₂, W₄ at 1.2 Å, B₂ at 2.4 Å, which ranks 0.76 J/m² behind: electron barrier 0.13 eV, hole barrier 1.41 eV, dipole +2.93 eV and work of separation 0.91 J/m², with a bare work function of 5.12 eV for W₂B and B–Se nearest across (its joined cell's furthest atom, of Se, moved 2.59 Å; less sure, for charge in r²SCAN's own bands, a rearranged joined cell and the start of a reaction or of mixing)"], "bonding": "shortest distance across 2.51 Å (W–Se, the film's atom first); contacts within 1.17 times their covalent radii and 0.7 Å of both atoms' shortest: W–Se 9.8 per nm² at 2.51–2.68 Å, W–Rb 4.9 per nm² at 3.59–4.11 Å", "structure": {"cell_A": [[7.808, 0.0, 0.0], [0.0, 7.88, 0.0], [0.0, 0.0, 51.84]], "symbols": "Rb Rb Se Se Se Se Se Se Rb Rb Rb Rb Se Se Se Se Se Se Rb Rb Rb Rb Se Se Se Se Se Se Rb Rb Rb Rb Se Se Se Se Se Se Rb Rb Rb Rb Se Se Se Se Se Se Rb Rb B B W W W W B B W W W W B B W W W W B B W W W W B B W W W W B B W W W W B B W W W W B B W W W W B B W W W W B B W W W W", "substrate_atoms": 50, "positions_from_the_learned_potential_A": [[3.9, 7.72, 6.63], [7.8, 2.42, 6.72], [5.92, 5.15, 7.37], [1.89, 5.15, 7.37], [0.0, 6.53, 7.84], [3.9, 2.62, 8.71], [5.79, 1.23, 9.22], [2.01, 1.23, 9.21], [3.9, 6.13, 10.0], [7.8, 3.98, 10.2], [0.0, 0.0, 11.87], [3.9, 2.22, 12.09], [2.03, 5.16, 12.8], [5.77, 5.16, 12.8], [3.9, 6.56, 13.33], [0.0, 2.62, 14.14], [1.87, 1.22, 14.67], [5.94, 1.22, 14.67], [0.0, 6.16, 15.38], [3.9, 3.94, 15.6], [3.9, 0.0, 17.28], [0.0, 2.22, 17.5], [5.94, 5.16, 18.21], [1.87, 5.16, 18.21], [0.0, 6.56, 18.73], [3.9, 2.62, 19.55], [5.77, 1.22, 20.08], [2.03, 1.22, 20.08], [3.9, 6.16, 20.79], [0.0, 3.94, 21.01], [0.0, 0.0, 22.69], [3.9, 2.22, 22.91], [2.03, 5.16, 23.61], [5.77, 5.16, 23.61], [3.9, 6.56, 24.14], [0.0, 2.62, 24.96], [1.87, 1.22, 25.49], [5.94, 1.22, 25.49], [0.0, 6.16, 26.2], [3.9, 3.94, 26.41], [3.93, 7.76, 27.94], [0.04, 2.19, 28.33], [5.87, 5.13, 28.99], [1.8, 5.17, 29.09], [7.67, 6.56, 29.6], [5.56, 1.16, 30.52], [6.62, 0.4, 33.07], [2.14, 1.43, 33.05], [3.86, 6.28, 31.58], [7.42, 3.76, 31.71], [3.93, 6.29, 45.21], [3.93, 2.35, 45.19], [3.33, 0.39, 44.48], [4.54, 4.32, 44.48], [1.98, 5.68, 44.47], [5.89, 6.91, 44.48], [3.93, 2.35, 43.22], [3.93, 6.29, 43.32], [3.32, 4.35, 42.12], [4.54, 0.35, 42.12], [5.85, 5.67, 42.12], [2.01, 6.92, 42.12], [3.93, 6.29, 40.77], [3.93, 2.35, 41.02], [3.29, 0.42, 39.74], [4.57, 4.29, 39.75], [1.94, 5.65, 39.74], [5.93, 6.94, 39.74], [3.93, 2.35, 38.47], [3.93, 6.29, 38.68], [3.32, 4.35, 37.38], [4.57, 0.35, 37.38], [5.85, 5.66, 37.4], [2.02, 6.93, 37.38], [3.92, 6.26, 36.06], [3.92, 2.31, 36.24], [3.37, 0.34, 35.06], [4.55, 4.24, 35.1], [1.89, 5.67, 35.1], [5.88, 6.85, 35.05], [0.03, 2.35, 45.21], [0.03, 6.29, 45.19], [7.23, 4.33, 44.48], [0.64, 0.38, 44.48], [5.88, 1.74, 44.47], [1.99, 2.97, 44.48], [0.03, 6.29, 43.22], [0.03, 2.35, 43.32], [7.22, 0.41, 42.12], [0.64, 4.29, 42.12], [1.95, 1.73, 42.12], [5.91, 2.98, 42.12], [0.03, 2.35, 40.77], [0.03, 6.29, 41.02], [7.2, 4.36, 39.75], [0.66, 0.35, 39.73], [5.85, 1.71, 39.75], [2.02, 2.99, 39.74], [0.03, 6.3, 38.43], [0.03, 2.35, 38.69], [7.22, 0.45, 37.31], [0.65, 4.28, 37.37], [1.94, 1.73, 37.33], [5.93, 2.98, 37.38], [0.06, 2.33, 35.91], [0.01, 6.33, 36.3], [7.29, 4.43, 35.1], [0.66, 0.23, 34.93], [5.81, 1.82, 35.03], [2.11, 3.01, 34.97]], "relaxed_positions_A": [[3.9, 7.72, 6.63], [7.8, 2.42, 6.72], [5.92, 5.15, 7.37], [1.89, 5.15, 7.37], [0.0, 6.53, 7.84], [3.9, 2.62, 8.71], [5.79, 1.23, 9.22], [2.01, 1.23, 9.21], [3.9, 6.13, 10.0], [7.8, 3.98, 10.2], [0.0, 0.0, 11.87], [3.9, 2.22, 12.09], [2.03, 5.16, 12.8], [5.77, 5.16, 12.8], [3.9, 6.56, 13.33], [0.0, 2.62, 14.14], [1.87, 1.22, 14.67], [5.94, 1.22, 14.67], [0.0, 6.16, 15.38], [3.9, 3.94, 15.6], [3.9, 0.0, 17.28], [0.0, 2.22, 17.5], [5.94, 5.16, 18.21], [1.87, 5.16, 18.21], [0.0, 6.56, 18.73], [3.9, 2.62, 19.55], [5.77, 1.22, 20.08], [2.03, 1.22, 20.08], [3.9, 6.16, 20.79], [0.0, 3.94, 21.01], [0.0, 0.0, 22.69], [3.9, 2.22, 22.91], [2.03, 5.16, 23.61], [5.77, 5.16, 23.61], [3.9, 6.56, 24.14], [0.0, 2.62, 24.96], [1.87, 1.22, 25.49], [5.94, 1.22, 25.49], [0.0, 6.16, 26.2], [3.9, 3.94, 26.41], [3.93, 7.78, 27.94], [0.01, 2.19, 28.31], [5.86, 5.14, 28.92], [1.81, 5.2, 29.05], [7.66, 6.56, 29.56], [5.56, 1.17, 30.55], [6.6, 0.41, 33.08], [2.12, 1.42, 33.05], [3.88, 6.23, 31.59], [7.49, 3.79, 31.63], [3.94, 6.28, 45.25], [3.94, 2.34, 45.23], [3.33, 0.38, 44.52], [4.55, 4.31, 44.52], [1.99, 5.66, 44.51], [5.9, 6.9, 44.52], [3.94, 2.34, 43.26], [3.94, 6.28, 43.36], [3.33, 4.34, 42.16], [4.55, 0.34, 42.16], [5.86, 5.66, 42.16], [2.02, 6.9, 42.16], [3.94, 6.28, 40.81], [3.94, 2.34, 41.06], [3.3, 0.43, 39.77], [4.57, 4.25, 39.78], [1.93, 5.63, 39.78], [5.94, 6.93, 39.79], [3.94, 2.34, 38.41], [3.94, 6.28, 38.74], [3.31, 4.37, 37.41], [4.6, 0.31, 37.39], [5.84, 5.64, 37.43], [2.06, 6.93, 37.39], [3.92, 6.27, 36.01], [3.94, 2.32, 36.33], [3.29, 0.37, 35.1], [4.58, 4.23, 35.12], [1.86, 5.58, 35.1], [5.93, 6.86, 35.08], [0.04, 2.34, 45.25], [0.04, 6.28, 45.23], [7.24, 4.32, 44.52], [0.64, 0.37, 44.52], [5.89, 1.72, 44.51], [1.99, 2.96, 44.52], [0.04, 6.28, 43.26], [0.04, 2.34, 43.36], [7.23, 0.4, 42.16], [0.65, 4.28, 42.16], [1.96, 1.72, 42.16], [5.92, 2.96, 42.16], [0.04, 2.34, 40.81], [0.04, 6.28, 41.06], [7.21, 4.37, 39.78], [0.67, 0.31, 39.76], [5.84, 1.7, 39.77], [2.06, 2.98, 39.76], [0.04, 6.3, 38.43], [0.04, 2.33, 38.75], [7.23, 0.44, 37.34], [0.67, 4.25, 37.41], [1.93, 1.7, 37.35], [5.96, 2.97, 37.41], [0.05, 2.33, 35.94], [0.02, 6.31, 36.37], [7.24, 4.44, 35.14], [0.67, 0.19, 34.95], [5.79, 1.83, 35.03], [2.15, 3.01, 34.98]], "largest_force_eV_per_A": 0.049}, "notes_on_the_results": {"warnings": ["The joined cell has rearranged, moving an atom of Se in Rb₂Se₃ by 2.5 Å, and another search could end elsewhere.", "The crystals have begun to react or mix, and the values include that. These atoms have lost at least half of their shortest bonds to their own crystal, and are bonded to the other: 1 Se of Rb₂Se₃ (from Se to W)."]}, "run_times": ["structure search with the learned potential PET-MAD and D3 (110 atoms): 393 s on 16 vCPUs (AMD EPYC).", "r²SCAN+rVV10 potentials and edges of a bulk crystal in our DFT code (10 atoms): 10 s on 16 vCPUs (AMD EPYC).", "HSE06 band edges of a bulk crystal in our DFT code (10 atoms): 28 s on 16 vCPUs (AMD EPYC).", "r²SCAN+rVV10 relaxation of a slab in our DFT code, 7 runs (50 to 110 atoms): 39 to 664 s each on 16 vCPUs (AMD EPYC, Intel Xeon).", "r²SCAN+rVV10 single point of a slab in our DFT code, 7 runs (50 to 110 atoms): 41 to 495 s each on 16 vCPUs (AMD EPYC, Intel Xeon)."]}